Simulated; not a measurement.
{"property": "local vibrational modes of a defect", "host": "α-quartz SiO₂", "formula": "SiO2", "defect": "C on a site of Si paired with an interstitial O", "symbol": "C_Si–O_i", "charge": "+1", "space_group_of_the_host": "P3_221", "series": ["Local modes of C on a site of Si paired with another defect, in α-quartz SiO₂", "Local modes of C_Si–O_i in α-quartz SiO₂, by charge", "Local modes of C_Si–O_i(+1) across hosts"], "method": "Every value is calculated by DFT, and not measured, in the plane-wave PAW program VASP 6.6.1, and is in the meta-GGA r²SCAN unless it's under another method's name. The cell has 72 sites, on the lattice of r²SCAN in our DFT code, with one mean-value k-point, a cutoff of 500 eV and the PAW files C_GW_new, O_GW_new and Si. Its charge has a uniform background, and its forces no correction for that. Each run began with a rough one in PBEsol, from neutral atoms, whose mismatch in charge can set off a BRMIX warning there. The form and spin that it starts from were the lowest at this charge in HSE06, in a search of many sites, shapes and spins in our DFT code, on an earlier build, in which this charge is stable for some Fermi levels. That leaves out states whose carrier spreads into the host's bands. Such a search misses a lower form in about 4% of cases. r²SCAN relaxed that start, and moved each light atom (C#1 and O#2) by ±0.02 Å along three axes. The other force constants began as the perfect supercell's in r²SCAN, with guessed springs for new bonds. Those that a local mode needs were then calculated, by further moves along it, until at least 95% of it lay along calculated moves. That analysis is by our own code. To compare methods, the screened hybrid HSE06 and the GGAs PBEsol and RPBE were each set to relax the defect in that cell, and to move it there along the highest of those modes, up to three (only the highest of a degenerate set), allowing for a small change in their shape. All keep that one lattice. Each method's own would change its values. There is no dispersion term, spin–orbit coupling, temperature or zero-point expansion of the lattice.", "lab_check": "For modes of heavier atoms, r²SCAN passed a check against 45 measured lines in semiconductors, with none in an oxide. It found no mode for one. Its harmonic values of the rest were 2.0% off on average and 9% at worst, and its changes between defects in one host were 8% off, with the right sign in 269 of the 270 that were over 3%. HSE06 was about 2% off, and PBEsol and RPBE 3 to 4% too low. Over both H and heavier atoms, 45 isotope shifts were 4.6% off. Most of the measured lines were read in abstracts, reviews and tables, and no mode in a gap of the host's bands was among them.", "known_error": "In 95 defects in oxides, nitrides and other crystals with wide gaps, a cell of about twice this size changed local modes by 0.5% on average and 2.6% at most, but for one that relaxed otherwise. A 2×2×2 k-mesh changed those of about 120 defects by 0.2% on average and 3% at most. Harder PAW files at 950 eV changed 115 defects' modes by 0.5% on average and 7% at most. Moving every atom changed three defects' by at most 0.2%. A mode near a band's edge can count as local in one cell and not in another, and one can be missed if it's weakly localised, above all in a gap, or if it lies mostly on a displaced neighbour. Under 1,000 cm⁻¹ HSE06's values, which come from its forces, are now and then rough. ", "definitions": "A local mode here lies outside the perfect crystal's phonon bands (over 1% above their top, or in a gap and 2.5% clear of them), and has at least 30% of its kinetic energy on the light atoms and their neighbours. The defect's other atoms may have modes of their own, which are given apart, and only where they were calculated and lie over 2% above the bands. The point group is that of the atoms within about 3 Å of the defect, to 0.05 Å. Modes that it makes degenerate are given as one, at their mean, since the cell's shape and its k-points can split them, and can lower the point group too. Wavenumbers are harmonic unless they're called anharmonic, and are for each element's commonest isotope. Whether a mode shows in infrared absorption or Raman scattering isn't calculated. A light atom's force constants and own wavenumbers are with every other atom held, along its three principal axes, and aren't lines of a spectrum. Its quartiles are those of the wavenumbers among which its kinetic energy along that axis is shared once all atoms move. Inside the host's bands these are rough, since they rest mostly on the perfect crystal's force constants, and are no sharp lines. A small v is a vacancy.", "structure_in_r²SCAN": {"shape": "One C lies 0.81 Å from a 4-fold site of Si, with 3 O at 1.28 to 1.29 Å. One O lies between the sites, with 1 O at 1.34 Å. Those two atoms are 3.01 Å apart.", "point_group": "C1", "atoms_Å": {"C#1": "0.000 0.000 0.000", "O#2": "2.376 1.697 0.722", "O#3": "0.591 -0.710 -0.884", "O#4": "-0.205 1.249 -0.220", "O#5": "-0.459 -0.541 1.073", "O#6": "2.037 0.462 1.116"}, "largest_force_left_eV/Å": 0.004}, "electrons_in_r²SCAN": {"net_spin_μB": 1, "moments_in_the_atoms'_spheres_μB": {"O#2": 0.62, "O#6": 0.23}, "least_gap_within_one_spin_at_the_k_point_eV": 1.92, "energies_of_other_net_spins_above_it_unrelaxed_eV": {"3 μB": 5.21}}, "top_of_the_host's_phonon_bands_in_r²SCAN": "1226 cm⁻¹, from the force constants of a perfect cell of 144 sites. Those lack the long-range field of the longest longitudinal optical waves, which may lie higher, or in a gap. Without that field a gap among the optical bands can also close, and a mode in it then isn't listed.", "local_modes": [{"r²SCAN_wavenumber_cm⁻¹": 1525, "degeneracy": 1, "lies": "24% above the host's phonon bands", "shares_of_its_kinetic_energy": {"C#1": 0.67, "O#3": 0.22, "O#5": 0.06}, "moves_for_a_longest_of_1": {"C#1": "-0.53 0.42 0.74", "O#3": "0.25 -0.29 -0.32", "O#4": "0.04 -0.11 -0.01", "O#5": "0.12 0.06 -0.21"}, "changes_of_bonds_with_those_moves": {"C#1–O#3": 1.48, "C#1–O#4": -0.48, "C#1–O#5": -0.87}, "direction_of_C#1's_move": "43° from the c axis", "isotopes_in_r²SCAN": [{"change": "¹³C in place of ¹²C at C#1", "wavenumber_cm⁻¹": 1486, "shift_cm⁻¹": -39.4}, {"change": "¹⁸O in place of ¹⁶O at O#3", "wavenumber_cm⁻¹": 1508, "shift_cm⁻¹": -17.0}], "by_method_cm⁻¹": {"r²SCAN": 1525, "HSE06": 1573, "PBEsol": 1501, "RPBE": 1475}, "methods'_range_as_%_of_their_mean": 6.4}, {"r²SCAN_wavenumber_cm⁻¹": 1488, "degeneracy": 1, "lies": "21% above the host's phonon bands", "shares_of_its_kinetic_energy": {"C#1": 0.68, "O#4": 0.16, "O#5": 0.1}, "moves_for_a_longest_of_1": {"C#1": "-0.02 -0.87 0.50", "O#3": "-0.04 0.08 0.02", "O#4": "-0.07 0.40 -0.12", "O#5": "0.11 0.16 -0.28"}, "changes_of_bonds_with_those_moves": {"C#1–O#3": -0.21, "C#1–O#4": 1.35, "C#1–O#5": -1.12}, "direction_of_C#1's_move": "60° from the c axis", "isotopes_in_r²SCAN": [{"change": "¹³C in place of ¹²C at C#1", "wavenumber_cm⁻¹": 1449, "shift_cm⁻¹": -39.1}], "by_method_cm⁻¹": {"r²SCAN": 1488, "HSE06": 1533, "PBEsol": 1469, "RPBE": 1438}, "methods'_range_as_%_of_their_mean": 6.4}], "light_atoms_in_r²SCAN": [{"atom": "C#1", "neighbours_Å": {"O#3": 1.278, "O#4": 1.285, "O#5": 1.286}, "principal_axes": [{"axis": "-0.53 0.38 0.76", "force_constant_eV/Å²": 75.5, "own_wavenumber_cm⁻¹": 1308, "quartiles_cm⁻¹": [810, 1530, 1530]}, {"axis": "-0.02 0.89 -0.46", "force_constant_eV/Å²": 71.7, "own_wavenumber_cm⁻¹": 1274, "quartiles_cm⁻¹": [820, 1490, 1490]}, {"axis": "0.85 0.25 0.46", "force_constant_eV/Å²": 19.4, "own_wavenumber_cm⁻¹": 663, "quartiles_cm⁻¹": [540, 710, 750]}]}, {"atom": "O#2", "neighbours_Å": {"O#6": 1.34}, "principal_axes": [{"axis": "-0.24 -0.92 0.32", "force_constant_eV/Å²": 41.2, "own_wavenumber_cm⁻¹": 836, "quartiles_cm⁻¹": [260, 570, 1150]}, {"axis": "-0.85 0.03 -0.53", "force_constant_eV/Å²": 3.04, "own_wavenumber_cm⁻¹": 227, "quartiles_cm⁻¹": [180, 220, 240]}, {"axis": "-0.48 0.40 0.78", "force_constant_eV/Å²": 1.36, "own_wavenumber_cm⁻¹": 152, "quartiles_cm⁻¹": [100, 140, 170]}]}], "bonds_by_method_Å": {"mean from C#1 to O#3, O#4 and O#5": {"r²SCAN": 1.283, "HSE06": 1.277, "PBEsol": 1.29, "RPBE": 1.296}, "O#2–O#6": {"r²SCAN": 1.34, "HSE06": 1.318, "PBEsol": 1.335, "RPBE": 1.35}}, "host_crystal": {"primitive_cell_Å": ["4.9192 0.0000 0.0000", "-2.4596 4.2602 0.0000", "0.0000 0.0000 5.4160"], "supercell_matrices": {"72 sites": [[-1, -2, -1], [1, 2, -1], [2, 0, -1]]}}, "run_times": ["r²SCAN relaxation, force constants and local modes, in VASP, in the small cell (73 atoms): 2,489 s on 16 vCPUs (AMD EPYC).", "HSE06 relaxation and displacements, in VASP, in the small cell (73 atoms): 3,397 s on 32 vCPUs (AMD EPYC).", "PBEsol relaxation and displacements, in VASP, in the small cell (73 atoms): 1,291 s on 16 vCPUs (AMD EPYC).", "RPBE relaxation and displacements, in VASP, in the small cell (73 atoms): 609 s on 16 vCPUs (AMD EPYC).", "r²SCAN single point at another spin, in VASP, in the small cell (73 atoms): 375 s on 16 vCPUs (Intel Xeon)."]}